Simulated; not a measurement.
{"title": "B dissolved in β-Ta, between its sites and at its vacancies", "series": ["B in elemental metals, at vacancies", "B in elemental metals, between the sites", "Light impurities in β-Ta, at vacancies", "Light impurities in β-Ta, between the sites"], "method": "Plane-wave PAW DFT in VASP 6.6.1, in a neutral periodic cell of the ideal crystal, of fixed size, with no spin–orbit coupling. The supercells have no spin, though PBEsol tested the guest's main structures for a moment. The learned potentials PET-OMat-S 1.0 and PET-MAD-S 1.6 proposed structures and shaped the optimiser's steps, and give none of the values. r²SCAN relaxed them with quicker settings: a coarse 2×2×2 k-mesh, a smearing of 0.2 eV, a cutoff of 400 eV, and softer PAW datasets, some with fewer semicore shells. Those also gave the guest's force constants, by central differences with the host held still. Its final energies are single points at 500 eV, with the recommended or harder datasets, on a 4×4×4 mesh in the coarse mesh's density (Harris's energy), extrapolated from a smearing of 0.1 eV to none. For those each structure was given any symmetry that it had within 0.1 Å, and stretched to those datasets' lattice, which was relaxed at 800 eV. r²SCAN+rVV10, PBEsol and RPBE gave single points at those structures on the coarse mesh, stretched to each one's own lattice (for r²SCAN+rVV10 only to first order, by the pressure), and take r²SCAN's correction for the mesh and its force constants. Each relaxed its own gases and elements.", "search": "Each potential relaxed the guest from starts all over the crystal and within 2.8 Å of each vacancy, and shook the lowest forms. r²SCAN screened the unlike low ones by single points, and relaxed the likeliest. A lower form can be missed, and the guest meets no other defect or guest. Twenty random cases were searched again, harder and from another seed but with the same potentials. They gave no lower interstitial, and one trap that was 0.04 eV lower. ", "definitions": "A solution energy is that of putting one guest atom in the crystal, in the lowest form found, and is positive where that costs energy. It's static unless it has the zero-point energies, of the guest and the gas alone. At a vacancy the guest may take the empty site or lie beside it, and the removed atom joins the host. A binding energy is that gained when an interstitial guest meets a vacancy that is already there. A solubility is the guests per host atom in equilibrium with 1 bar of each named gas, for an ideal gas and guests that don't meet. Above about −2 it only says how far the guest's activity must fall for the solution to be dilute, and any compound that the guest forms with the host would cap it. Values at a temperature count the guest's own harmonic vibrations and its equivalent places, but not the host's vibrations, expansion, melting or changes of phase, which can be worth a decade or two. A relaxation volume is the defect's swelling of the crystal at a fixed shape: the rise in the cell's pressure times its volume, over the bulk modulus for an even scaling of the perfect crystal. A free crystal's can differ much where the crystal is anisotropic or its atoms shift under pressure, and a small one even in sign. The strain energy is roughly what the even swelling would release, and hasn't been taken off.", "known_errors": "The main method was set against measurements of B, C, N or O in metals, few of which are the metals of chips: 4 heats of solution were off by 35% on average (0.32 eV, at worst 0.76, and 1 too high), and their changes between hosts by 29%, with the right sign in 3 of the 3 large ones; 3 heats of solution under −2 eV were off by 3% on average (0.18 eV, at worst 0.25, and 2 too high), and their changes between hosts by 15%, with the right sign in 2 of the 2 large ones; 3 solubilities were off by 1.6 decades on average (at worst 1.6, and 1 too high). That missed our marks for the heats of solution. Any other quantity here is unchecked. In tests, a still finer mesh moved solution and binding energies by up to 0.07 eV (6%) in eight cases, harder datasets at 600 eV by up to 0.04 eV (1%) in six, and a self-consistent density moved five solution energies by up to 0.03 eV (1%). Seventeen metals' vacancies were within 3% of a second program's. The fine mesh's own correction can be 0.6 eV (20 to 60%), so the other methods, which borrow it, aren't wholly independent. The cell's size wasn't tested. Relaxation volumes come from the coarse mesh, and were up to 12% off for five interstitials, and probably about 20% for copper's vacancy, though one doubtful test gave 50%.", "host": {"name": "β-Ta", "structure": "σ type (the β phase)", "space_group": "P4_2/mnm (136)", "r²SCAN lattice constants, Å": [10.221, 10.221, 5.308], "r²SCAN bulk modulus, under a uniform stretch with no relaxation, GPa": 206, "supercell": "120 sites, about 14 Å or more from their images"}, "forms": {"as an interstitial": {"solution energy, eV": {"from α-rhombohedral B": {"static": {"r²SCAN": -0.43, "r²SCAN+rVV10": -0.43, "PBEsol": -0.36, "RPBE": -0.37}}, "from B₂H₆, leaving H₂": {"static": {"r²SCAN": -0.3, "r²SCAN+rVV10": -0.39, "PBEsol": -0.31, "RPBE": -0.23}, "with zero-point energies": {"r²SCAN": -0.64, "r²SCAN+rVV10": -0.73, "PBEsol": -0.63, "RPBE": -0.56}}}, "agreement": "r²SCAN, r²SCAN+rVV10, PBEsol and RPBE put the static solution energy from α-rhombohedral B from -0.43 to -0.36 eV, a spread of 16% of r²SCAN's value.", "log₁₀ of the solubility in this form": {"under B₂H₆ and H₂": {"100 °C": {"r²SCAN": 11.4, "r²SCAN+rVV10": 12.6, "PBEsol": 11.3, "RPBE": 10.3}, "400 °C": {"r²SCAN": 8.4, "r²SCAN+rVV10": 9.1, "PBEsol": 8.3, "RPBE": 7.8}, "800 °C": {"r²SCAN": 7.1, "r²SCAN+rVV10": 7.5, "PBEsol": 7.1, "RPBE": 6.7}}}, "r²SCAN's lowest form": {"form": "The guest lies 1.65 Å from the nearest site, which is one of Ta.", "guest's nearest atoms' distances, Å": {"Ta": [2.1, 2.12, 2.42, 2.45, 2.45, 2.46, 2.46]}, "guest's Bader charge, e": -1.54, "guest's Bader volume, Å³": 11.4, "quanta of the guest's vibrations, meV": [52, 57, 103], "relaxation volume, Å³": 7.4, "strain energy of the fixed cell, eV": 0.02, "atoms around the guest (x y z from it, Å)": "Ta 1.35 -1.35 0.88; Ta -1.37 1.37 -0.87; Ta -1.04 1.04 1.92; Ta -0.47 -1.47 -1.90; Ta 1.47 0.47 -1.90; Ta -1.56 -1.76 0.73; Ta 1.76 1.56 0.73; Ta 2.20 -2.20 -1.91"}}, "at a vacancy": {"site": "Ta has 5 kinds of site, and its lowest vacancy found is on the Wyckoff site 8i with or without the guest.", "lone vacancy's formation energy, eV": {"r²SCAN": 3.2, "r²SCAN+rVV10": 3.3, "PBEsol": 3.07, "RPBE": 2.98}, "solution energy, with the making of the vacancy, eV": {"from α-rhombohedral B": {"static": {"r²SCAN": 0.98, "r²SCAN+rVV10": 0.97, "PBEsol": 0.86, "RPBE": 1.02}}, "from B₂H₆, leaving H₂": {"static": {"r²SCAN": 1.11, "r²SCAN+rVV10": 1.01, "PBEsol": 0.92, "RPBE": 1.15}, "with zero-point energies": {"r²SCAN": 0.71, "r²SCAN+rVV10": 0.61, "PBEsol": 0.53, "RPBE": 0.77}}}, "binding energy, eV": {"static": {"r²SCAN": 1.79, "r²SCAN+rVV10": 1.9, "PBEsol": 1.85, "RPBE": 1.59}, "with zero-point energies": {"r²SCAN": 1.85, "r²SCAN+rVV10": 1.96, "PBEsol": 1.91, "RPBE": 1.65}}, "agreement": "r²SCAN, r²SCAN+rVV10, PBEsol and RPBE put the static binding energy from 1.59 to 1.90 eV, a spread of 17% of r²SCAN's value.", "log₁₀ of the vacancies per host atom that would trap half of the guests": {"100 °C": {"r²SCAN": -26.0, "r²SCAN+rVV10": -27.5, "PBEsol": -26.8, "RPBE": -23.4}, "400 °C": {"r²SCAN": -15.1, "r²SCAN+rVV10": -15.9, "PBEsol": -15.6, "RPBE": -13.6}, "800 °C": {"r²SCAN": -10.1, "r²SCAN+rVV10": -10.6, "PBEsol": -10.4, "RPBE": -9.2}}, "log₁₀ of the solubility in this form, with vacancies in equilibrium": {"under B₂H₆ and H₂": {"100 °C": {"r²SCAN": -6.0, "r²SCAN+rVV10": -4.7, "PBEsol": -3.6, "RPBE": -6.8}, "400 °C": {"r²SCAN": -0.7, "r²SCAN+rVV10": 0.0, "PBEsol": 0.6, "RPBE": -1.1}, "800 °C": {"r²SCAN": 1.9, "r²SCAN+rVV10": 2.4, "PBEsol": 2.7, "RPBE": 1.6}}}, "in r²SCAN": {"form": "The guest is on a site of Ta, 0.47 Å from its centre.", "guest's nearest atoms' distances, Å": {"Ta": [2.46, 2.62, 2.64, 2.65, 2.67, 2.72, 2.85, 2.86, 3.1, 3.16]}, "guest's Bader charge, e": -1.27, "guest's Bader volume, Å³": 14.6, "quanta of the guest's vibrations, meV": [21, 27, 45], "relaxation volume, Å³": -11.4, "strain energy of the fixed cell, eV": 0.04, "atoms around the guest (x y z from it, Å)": "Ta 0.42 1.13 2.14; Ta -0.28 -1.53 2.11; Ta -1.80 -1.86 -0.52; Ta -2.43 0.62 0.87; Ta 0.78 -2.50 -0.55; Ta -0.52 2.64 -0.39; Ta 2.61 -0.76 0.85; Ta 2.03 1.97 -0.40; Ta -2.47 0.62 -1.76; Ta 0.40 1.04 -2.96; Ta 2.69 -0.80 -1.79"}}}, "run_times": ["a perfect crystal, relaxed in r²SCAN in VASP, 4 runs (1 to 30 atoms): 60 to 4,807 s each on 32 vCPUs (AMD EPYC, Intel Xeon).", "a perfect crystal, relaxed in PBEsol in VASP, 3 runs (1 to 30 atoms): 65 to 2,966 s each on 32 vCPUs (AMD EPYC, Intel Xeon).", "a perfect crystal, relaxed in RPBE in VASP, 3 runs (1 to 30 atoms): 53 to 4,966 s each on 32 vCPUs (AMD EPYC, Intel Xeon).", "a perfect crystal, relaxed in r²SCAN+rVV10 in VASP, 3 runs (1 to 30 atoms): 73 to 3,848 s each on 32 vCPUs (AMD EPYC, Intel Xeon).", "a reference gas, relaxed in r²SCAN in VASP, with its vibrations, 2 runs (2 to 8 atoms): 197 to 926 s each on 16 vCPUs (AMD EPYC).", "a reference gas, relaxed in PBEsol in VASP, with its vibrations, 2 runs (2 to 8 atoms): 195 to 347 s each on 16 vCPUs (AMD EPYC).", "a reference gas, relaxed in RPBE in VASP, with its vibrations, 2 runs (2 to 8 atoms): 90 to 338 s each on 16 vCPUs (AMD EPYC).", "a reference gas, relaxed in r²SCAN+rVV10 in VASP, with its vibrations, 2 runs (2 to 8 atoms): 550 to 2,376 s each on 16 vCPUs (AMD EPYC).", "single points in r²SCAN and r²SCAN+rVV10 in VASP, with Bader charges by critic2, and r²SCAN's levels on the fine mesh, 7 runs (119 to 121 atoms): 5,830 to 17,713 s each on 32 vCPUs (AMD EPYC, Intel Xeon).", "a PBEsol single point in VASP, on the coarse mesh, 7 runs (119 to 121 atoms): 1,244 to 1,943 s each on 16 vCPUs (AMD EPYC, Intel Xeon).", "a RPBE single point in VASP, on the coarse mesh, 7 runs (119 to 121 atoms): 1,374 to 2,093 s each on 16 vCPUs (AMD EPYC, Intel Xeon).", "a search for forms and paths with the learned potential PET-OMat-S 1.0, which only proposes structures (121 atoms): 783 s on 8 vCPUs (AMD EPYC).", "a search for forms and paths with the learned potential PET-MAD-S 1.6, which only proposes structures (121 atoms): 1,019 s on 8 vCPUs (AMD EPYC).", "the choice of the next runs, with any further paths from the learned potential PET-OMat-S 1.0, 6 runs: 2 to 4 s each on 4 vCPUs (AMD EPYC, Intel Xeon).", "a r²SCAN single point in VASP, to screen a proposed structure, 57 runs (119 to 121 atoms): 995 to 4,199 s each on 16 vCPUs (AMD EPYC, Intel Xeon).", "a r²SCAN relaxation in VASP, with the guest's force constants, 5 runs (120 to 121 atoms): 3,786 to 10,995 s each on 32 vCPUs (AMD EPYC, Intel Xeon).", "a r²SCAN search for a saddle in VASP, with the guest's force constants and a descent to its ends, 5 runs (121 atoms): 11,034 to 19,477 s each on 32 vCPUs (AMD EPYC, Intel Xeon).", "PBEsol single points in VASP, with and without spin, 3 runs (120 to 121 atoms): 3,717 to 5,568 s each on 16 vCPUs (AMD EPYC, Intel Xeon).", "a search for single sites' forms with the learned potential PET-MAD-S 1.6, which only proposes structures (119 atoms): 1,420 s on 4 vCPUs (AMD EPYC).", "a search for single sites' forms with the learned potential PET-OMat-S 1.0, which only proposes structures (119 atoms): 773 s on 4 vCPUs (AMD EPYC).", "a r²SCAN relaxation in VASP, 4 runs (119 atoms): 1,493 to 4,038 s each on 32 vCPUs (AMD EPYC, Intel Xeon).", "a search for the guest's forms at a vacancy with the learned potential PET-OMat-S 1.0, which only proposes structures (120 atoms): 291 s on 8 vCPUs (Intel Xeon).", "a search for the guest's forms at a vacancy with the learned potential PET-MAD-S 1.6, which only proposes structures (120 atoms): 554 s on 8 vCPUs (Intel Xeon)."]}